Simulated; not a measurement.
{"property": "how strain changes a point defect's energies", "host": "crystalline InGaZnO4 with Ga and Zn ordered", "formula": "InGaZnO4", "defect": "F on a site of O paired with an interstitial F", "symbol": "F_O–F_i", "method": "Plane-wave PAW DFT, in a supercell of 168 sites with one k-point away from Γ, Gaussian smearing of 0.01 eV and no symmetry, at 0 K and without vibrations, dispersion or spin–orbit coupling. Each charge starts from its own lowest site, structure and spin, which a search of many sites, rebonded shapes and random moves had found in r²SCAN and HSE06, without strain and with an older build. HSE06 relaxed the atoms to 0.005 eV/Å without strain, and to 0.01 at each strain of the series. DD-r²SCAN, r²SCAN and HSEsol each moved the atoms again, without strain. Each method has its own lattice and elastic constants, and its cutoff's middle is 510 eV in HSE06, 570 eV in DD-r²SCAN, 570 eV in r²SCAN and 570 eV in HSEsol. DD-r²SCAN is a dielectric-dependent global hybrid on r²SCAN, whose 24.7% of exact exchange is the inverse of r²SCAN's optical permittivity. Each relaxed cell was searched for lower electronic states, with an open shell's net spin held. A strained one starts from the unstrained structure and magnetic order, so another form may come lower under strain. Dipoles come from the stress less the perfect supercell's, averaged over the defect's own symmetry. Charged formation energies have Kumagai and Oba's correction, with r²SCAN's static permittivity and its slope in the strain. Their dipoles take the band edge's own slope, in place of the program's estimated offset.", "known_error": "Against measurements, and as a share of their mean size, HSE06 missed the volumes of 12 dopants in Si, Ge, GaAs and diamond by 20% on average, the pressure shifts of 16 levels in Si, Ge, GaAs and InP by 19%, and the traceless dipoles of 6 defects in Si and diamond by 26%, with every clear sign right. Most of those levels' shifts are largely the band's own. No other host was checked, and so no oxide or nitride.", "definitions": "Strain and stress are positive in tension. The conventional cell's a lies along x and its b in the plane of x and y, and tensors are listed as xx, yy, zz, yz, xz and xy. The elastic dipole is minus the formation energy's slope in the strain, with the atoms' chemical potentials fixed. The relaxation volume is that energy's slope in the pressure, where 1 Å³ is 6.24 meV/GPa. It's the crystal's change of volume at a fixed number of sites. An atom's listed neighbours are only its nearest, and may leave out bonds that are over about a tenth longer. A charged defect's values depend on where its electrons go, and have the Fermi level tied to the valence band's top unless they name the conduction band. Where a strain splits either edge, dipoles and slopes take its mean, while the series takes the highest valence state and the lowest conduction one. Under biaxial strain the crystal is a film on the named plane with a free face, and under uniaxial stress a bar along the named direction with free sides, both by linear elasticity. The values hold only for the printed form and its copies under the host's symmetry. Any form on an unlike site or along an unlike bond wasn't strained, though it can lie close in energy and have slopes of the other sign.", "notes": ["All the methods share a supercell and k-point that needn't have the host's symmetry. Where an unpaired electron has nearly equal orbitals to choose from, that can pick one or turn the dipole.", "r²SCAN has no value for the charge +2, since its spin was shared out differently.", "r²SCAN has no value for the charge +1, since its spin was shared out differently."], "host_crystal": {"space_group": "P2/m", "a_b_c_Å": {"HSE06": [5.751, 3.292, 8.862], "DD-r²SCAN": [5.718, 3.272, 8.774], "r²SCAN": [5.758, 3.296, 8.828], "HSEsol": [5.709, 3.269, 8.758]}, "β_in_HSE06_degrees": 103.1, "volume_per_atom_Å3": {"HSE06": 11.67, "DD-r²SCAN": 11.42, "r²SCAN": 11.65, "HSEsol": 11.37}, "bulk_modulus_GPa": {"HSE06": 171, "DD-r²SCAN": 189, "r²SCAN": 176, "HSEsol": 187}, "elastic_constants_in_HSE06_GPa": {"C11": 278, "C12": 146, "C13": 133, "C15": 8, "C22": 283, "C23": 132, "C25": -10, "C33": 206, "C35": 2, "C44": 73, "C46": -11, "C55": 71, "C66": 66}, "band_gap_eV": {"HSE06": 3.03, "DD-r²SCAN": 4.2, "r²SCAN": 1.79, "HSEsol": 3.04}, "gap_under_pressure_meV_per_GPa": {"HSE06": 23.1, "DD-r²SCAN": 23.0, "r²SCAN": 19.7, "HSEsol": 22.7}, "dipole_to_add_per_unit_charge_for_the_conduction_band_in_HSE06_eV": [6.1, 8.3, 1.0, 0.0, 0.0, 0.0]}, "states": [{"charge": 2, "net_spin_μB": 2, "structure_in_HSE06": {"point_group_within_0.04_Å": "1", "in_words": "One F has 1 Ga at 1.83 Å, and lies 0.38 Å from a site of O, which in the perfect crystal has 4 neighbours at a mean 2.00 Å. One F lies between the sites, with 1 Ga at 1.89 Å and 2 Zn at 2.00 to 2.04 Å. The host's other largest moves are O by 0.56 Å, O by 0.47 Å, Ga by 0.32 Å and Ga by 0.32 Å. The largest moments, in μB, are 0.73 on O, 0.47 on O, 0.41 on O and 0.13 on O.", "nearest_atoms_Å": ["F -1.14 -0.02 -0.04", "F 1.15 0.02 0.03", "Ga 2.98 0.02 0.10", "Ga -3.01 0.23 -0.02", "Zn -0.21 -1.78 0.09", "Zn -0.25 1.81 0.09", "O -2.21 -2.06 -0.44", "O -2.29 2.04 -0.38", "Ga -3.10 -3.50 0.25", "Ga -3.11 3.53 0.28", "O -2.99 -3.27 -2.28", "O -3.04 3.33 -2.40"]}, "Bader_charges_and_volumes_in_HSE06": "F -0.81 e and 11.6 Å³; F -0.78 e and 9.9 Å³; the perfect host's Ga +1.99 e and 8.0 Å³; the perfect host's In +1.98 e and 11.6 Å³; the perfect host's O -1.33 e and 13.1 Å³; the perfect host's Zn +1.35 e and 9.8 Å³", "elastic_dipole_eV": {"HSE06": [17.9, 16.3, 18.7, 0.0, -0.3, -0.8], "DD-r²SCAN": [18.6, 17.0, 20.2, -0.3, -0.3, -0.9], "HSEsol": [17.2, 14.6, 18.4, 0.1, -0.5, -0.2]}, "relaxation_volume_Å3": {"HSE06": 16.8, "DD-r²SCAN": 16.1, "HSEsol": 14.7}, "relaxation_volume_with_the_Fermi_level_at_the_conduction_band_Å3": {"HSE06": 24.2, "DD-r²SCAN": 23.5, "HSEsol": 22.0}, "slopes_of_the_formation_energy": {"meV_per_%_of_biaxial_strain": {"(0 0 1)": {"HSE06": -102, "DD-r²SCAN": -107, "HSEsol": -92}}, "meV_per_%_of_strain_under_uniaxial_stress": {"[1 0 0]": {"HSE06": -46, "DD-r²SCAN": -45, "HSEsol": -47}}}}, {"charge": 1, "net_spin_μB": 1, "structure_in_HSE06": {"point_group_within_0.04_Å": "1", "in_words": "One F has 1 Ga at 1.82 Å, and lies 0.39 Å from a site of O, which in the perfect crystal has 4 neighbours at a mean 2.00 Å. One F lies between the sites, with 1 Ga at 1.90 Å, 2 Zn at 1.95 to 2.07 Å and 1 F at 2.27 Å. One O has 1 Ga at 1.81 Å and 2 Zn at 2.11 to 2.14 Å, and lies 0.58 Å from a site of O, which in the perfect crystal has 4 neighbours at a mean 2.04 Å. The host's other largest moves are Ga by 0.33 Å and O by 0.30 Å. The largest moments, in μB, are 0.46 on O and 0.43 on O.", "nearest_atoms_Å": ["O -1.50 1.38 -0.30", "F -0.38 -0.61 0.12", "F 1.89 -0.77 0.18", "Ga -2.39 2.81 0.39", "Ga 3.71 -0.75 0.26", "Ga -2.26 -0.90 0.16", "Zn 0.52 1.11 0.25", "Zn 0.48 -2.49 0.27", "Zn -1.21 0.85 -2.35", "O -2.27 2.55 -2.13", "O -1.50 -2.65 -0.04"]}, "Bader_charges_and_volumes_in_HSE06": "F -0.81 e and 11.6 Å³; F -0.78 e and 9.9 Å³; O -1.05 e and 12.5 Å³", "elastic_dipole_eV": {"HSE06": [14.8, 16.6, 12.7, 1.4, 0.2, 1.0], "DD-r²SCAN": [15.0, 16.8, 12.9, 1.5, 0.2, 1.1], "HSEsol": [14.7, 16.0, 12.4, 1.6, 0.2, 0.9]}, "relaxation_volume_Å3": {"HSE06": 13.2, "DD-r²SCAN": 12.3, "HSEsol": 12.0}, "relaxation_volume_with_the_Fermi_level_at_the_conduction_band_Å3": {"HSE06": 16.9, "DD-r²SCAN": 16.0, "HSEsol": 15.6}, "slopes_of_the_formation_energy": {"meV_per_%_of_biaxial_strain": {"(0 0 1)": {"HSE06": -151, "DD-r²SCAN": -160, "HSEsol": -154}}, "meV_per_%_of_strain_under_uniaxial_stress": {"[1 0 0]": {"HSE06": -40, "DD-r²SCAN": -39, "HSEsol": -41}}}}, {"charge": 0, "net_spin_μB": 0, "structure_in_HSE06": {"point_group_within_0.1_Å": "1", "in_words": "One F has 1 Ga at 1.82 Å and 1 Ga at 1.99 Å, and lies 0.75 Å from a site of O, which in the perfect crystal has 4 neighbours at a mean 2.04 Å. One F lies between the sites, with 1 Ga at 1.90 Å, 1 Zn at 1.95 Å, 1 Zn at 2.15 Å and 1 F at 2.24 Å. The host's other largest moves are Ga by 0.33 Å and Zn by 0.31 Å.", "nearest_atoms_Å": ["F 0.81 -0.77 -0.09", "F -0.81 0.77 0.09", "Ga 1.20 -2.54 -0.18", "Ga 1.02 1.21 -0.13", "Zn -2.19 -0.57 -0.23", "Zn -1.85 2.63 -0.17"]}, "Bader_charges_and_volumes_in_HSE06": "F -0.81 e and 11.6 Å³; F -0.80 e and 10.1 Å³", "elastic_dipole_eV": {"HSE06": [14.4, 17.1, 7.6, 0.5, -0.4, 1.0], "DD-r²SCAN": [14.7, 17.7, 7.1, 0.5, -0.5, 1.3], "r²SCAN": [13.7, 16.7, 6.8, 0.5, -0.5, 1.2], "HSEsol": [14.3, 17.3, 6.8, 0.5, -0.5, 1.2]}, "relaxation_volume_Å3": {"HSE06": 10.8, "DD-r²SCAN": 10.0, "r²SCAN": 10.3, "HSEsol": 9.9}, "slopes_of_the_formation_energy": {"meV_per_%_of_biaxial_strain": {"(0 0 1)": {"HSE06": -218, "DD-r²SCAN": -236, "r²SCAN": -220, "HSEsol": -232}}, "meV_per_%_of_strain_under_uniaxial_stress": {"[1 0 0]": {"HSE06": -58, "DD-r²SCAN": -57, "r²SCAN": -52, "HSEsol": -57}}}}], "levels": [{"transition": "(+2/+1)", "above_the_valence_band_eV": {"HSE06": 0.15, "DD-r²SCAN": 0.71, "HSEsol": 0.03}, "growth_of_its_distance_from_the_valence_band_meV_per_GPa": {"HSE06": -22, "DD-r²SCAN": -24, "HSEsol": -17}, "growth_of_its_distance_from_the_conduction_band_meV_per_GPa": {"HSE06": 45, "DD-r²SCAN": 47, "HSEsol": 40}}, {"transition": "(+1/0)", "notes": ["These charges' lowest forms are different centres, on unlike sites. So this level and its shifts hold only if the defect can move from one to the other."], "above_the_valence_band_eV": {"HSE06": 0.51, "DD-r²SCAN": 1.02, "HSEsol": 0.41}, "growth_of_its_distance_from_the_valence_band_meV_per_GPa": {"HSE06": -15, "DD-r²SCAN": -14, "HSEsol": -13}, "growth_of_its_distance_from_the_conduction_band_meV_per_GPa": {"HSE06": 38, "DD-r²SCAN": 37, "HSEsol": 36}}], "agreement_of_the_methods": "Each of the defect's volumes and slopes has 3 to 4 methods. Of the 15 that aren't close to zero, they agree on every sign, and their range is a median 9% of the largest size. They agree on the order of the charges' volumes.", "series_in_HSE06": {"hydrostatic_pressure": {"volume_change_%": [-1.5, 0.0, 1.5], "pressure_GPa": [2.68, 0.0, -2.45], "band_gap_eV": [3.092, 3.032, 2.974], "charge_+2": {"change_in_formation_energy_meV": [265, 0, -264], "the_same_at_the_conduction_band_meV": [384, 0, -381], "mean_distance_from_F_to_its_1_nearest_Ga_Å": [1.855, 1.86, 1.865]}, "charge_+1": {"change_in_formation_energy_meV": [209, 0, -211], "the_same_at_the_conduction_band_meV": [269, 0, -269], "mean_distance_from_F_to_its_1_nearest_Ga_Å": [1.859, 1.863, 1.867]}, "charge_0": {"change_in_formation_energy_meV": [171, 0, -174], "mean_distance_from_F_to_its_2_nearest_Ga_Å": [1.897, 1.904, 1.912], "mean_distance_from_F_to_its_1_nearest_Ga_Å": [1.896, 1.9, 1.905]}, "(+2/+1)_above_the_valence_band_eV": [0.092, 0.148, 0.201], "(+1/0)_between_different_centres_above_the_valence_band_eV": [0.476, 0.514, 0.551]}, "biaxial_strain_on_(0 0 1)": {"strain_%": [-2.0, -1.0, 0.0, 1.0, 2.0], "stress_GPa": [-5.47, -2.64, 0.0, 2.47, 4.77], "volume_change_per_unit_strain": 0.71, "band_gap_eV": [3.303, 3.166, 3.032, 2.904, 2.783], "rise_of_the_valence_top_beyond_its_mean_slope_meV": [0, 0, 0, -1, -5], "charge_+2": {"change_in_formation_energy_meV": [265, 123, 0, -103, -192], "the_same_at_the_conduction_band_meV": [806, 390, 0, -360, -691], "mean_distance_from_F_to_its_1_nearest_Ga_Å": [1.839, 1.849, 1.86, 1.872, 1.884]}, "charge_+1": {"change_in_formation_energy_meV": [332, 161, 0, -150, -290], "the_same_at_the_conduction_band_meV": [603, 294, 0, -278, -539], "mean_distance_from_F_to_its_1_nearest_Ga_Å": [1.846, 1.853, 1.863, 1.874, 1.885]}, "charge_0": {"change_in_formation_energy_meV": [458, 223, 0, -212, -412], "mean_distance_from_F_to_its_2_nearest_Ga_Å": [1.884, 1.892, 1.904, 1.919, 1.938], "mean_distance_from_F_to_its_1_nearest_Ga_Å": [1.893, 1.896, 1.9, 1.906, 1.913]}, "(+2/+1)_above_the_valence_band_eV": [0.215, 0.186, 0.148, 0.102, 0.05], "(+1/0)_between_different_centres_above_the_valence_band_eV": [0.64, 0.577, 0.514, 0.452, 0.392]}, "uniaxial_stress_along_[1 0 0]": {"strain_%": [-1.0, 0.0, 1.0], "stress_GPa": [-1.73, 0.0, 1.7], "volume_change_per_unit_strain": 0.24, "band_gap_eV": [3.063, 3.032, 3.002], "charge_+2": {"change_in_formation_energy_meV": [50, 0, -47], "the_same_at_the_conduction_band_meV": [112, 0, -108], "mean_distance_from_F_to_its_1_nearest_Ga_Å": [1.851, 1.86, 1.869]}, "charge_+1": {"change_in_formation_energy_meV": [42, 0, -39], "the_same_at_the_conduction_band_meV": [73, 0, -69], "mean_distance_from_F_to_its_1_nearest_Ga_Å": [1.853, 1.863, 1.873]}, "charge_0": {"change_in_formation_energy_meV": [59, 0, -55], "mean_distance_from_F_to_its_2_nearest_Ga_Å": [1.903, 1.904, 1.906], "mean_distance_from_F_to_its_1_nearest_Ga_Å": [1.888, 1.9, 1.913]}, "(+2/+1)_above_the_valence_band_eV": [0.14, 0.148, 0.157], "(+1/0)_between_different_centres_above_the_valence_band_eV": [0.531, 0.514, 0.498]}}, "run_times": ["HSE06 relaxation and search for lower states of the perfect supercell, in the DFT code (168 atoms): 39 s on one H100.", "HSE06 relaxation and search for lower states, in the DFT code, 3 runs (169 atoms): 36 to 56 s each on one H200.", "HSE06 relaxations and searches for lower states under strain of the perfect supercell, in the DFT code, 3 runs (168 atoms): 62 to 110 s each on one H200.", "HSE06 relaxations and searches for lower states under strain, in the DFT code, 3 runs (169 atoms): 212 to 298 s each on one H200.", "DD-r²SCAN relaxation and search for lower states of the perfect supercell, in the DFT code (168 atoms): 48 s on one H200.", "DD-r²SCAN relaxation and search for lower states, in the DFT code, 2 runs (169 atoms): 63 to 77 s each on one H200.", "DD-r²SCAN relaxation and search for lower states, in the DFT code (169 atoms): 51 s on one H100.", "r²SCAN relaxation and search for lower states of the perfect supercell, in the DFT code (168 atoms): 88 s on 16 vCPUs (AMD EPYC).", "r²SCAN relaxation and search for lower states, in the DFT code, 3 runs (169 atoms): 75 to 428 s each on 16 vCPUs (AMD EPYC).", "HSEsol relaxation and search for lower states of the perfect supercell, in the DFT code (168 atoms): 53 s on one H200.", "HSEsol relaxation and search for lower states, in the DFT code, 3 runs (169 atoms): 50 to 83 s each on one H200."]}